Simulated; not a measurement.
{"formula": "GaAlP2", "space_group": "R3m", "property": "surface energy and band edges", "of": {"face": "(0 0 0 1)", "terminations": ["P, with Al at 0.78 Å beneath it as cut", "Ga, with P at 0.79 Å beneath it as cut"]}, "method": {"name": "r²SCAN on a slab", "program": "dft"}, "notes": ["The cut breaks 7.7 Ga–P (2.37 Å) bonds per nm², for the two new faces together.", "The slab's two sides differ, so its energy and stress are their means, and any pair of numbers is in the order of the terminations.", "The slab is bare and stoichiometric. A learned potential (PET-OMat) chose its cut.", "The remaining notes are on the crystal's structure and ground state.", "The gap in r²SCAN is typically 20 to 30% too narrow, by our tests."], "caution": "Some of these results are doubtful; see the notes after them.", "values": {"mean_surface_energy_J_per_m2": null, "ionisation_energy_eV": null, "electron_affinity_eV": null}, "structure": {"cell": {"a": 3.866, "c": 18.936}, "sites": [["Ga", "3a", 0, 0, 0], ["Al", "3a", 0, 0, 0.4997], ["P", "3a", 0, 0, 0.125], ["P", "3a", 0, 0, 0.6249]], "relaxed_in": "r²SCAN", "starting_structure": "a guess, made by putting other elements into another crystal's structure, and relaxing or resizing it with learned potentials", "slab": {"atoms": 12, "thickness_A": 18.9, "surface_cell": {"a": 3.87, "b": 3.87, "gamma": 120.0}}}, "ground_state": {"method": "r²SCAN", "program": "dft", "energy_above_hull_meV_per_atom": 3, "magnetic_order": "none"}, "notes_on_the_results": {"notes": ["As cut, the slab has an electric field inside, from a polar cut or from charge that passes between its sides, and it wasn't relaxed. Another termination of this face needn't have one. Such a field tilts a slab's levels, and makes its energy depend on its thickness. So its figures are unreliable, and none is given as a value."], "on_the_method": {"known_error": "None applies, since it gives no value."}}, "run_times": {"this_property": ["The learned potential PET-OMat, first guess at the structure, which DFT may not use (4 atoms): 8 s on 4 vCPUs (AMD EPYC).", "The learned potential PET-OMat, screening and relaxations of candidate slabs, 5 runs (at most 128 atoms): from 30 s (1 face) to 2.2 min (12 faces) on 16 vCPUs, summing to 4.9 min.", "r²SCAN relaxation in a fixed cell, 4 runs (cell with vacuum): from 13 s (28 atoms, 9 k-points, 4 steps) to 26 s (40 atoms, 10 k-points, 4 steps) on 16 vCPUs (AMD EPYC), summing to 85 s.", "r²SCAN single point, 13 runs: from 6 s (4 atoms, 144 k-points) to 47 s (4 atoms, 2,548 k-points) on 4 vCPUs (AMD EPYC), summing to 3.7 min.", "r²SCAN single point, 10 runs: from 18 s (40 atoms, 9 k-points, cell with vacuum) to 1.9 min (56 atoms, 63 k-points, cell with vacuum) on 16 vCPUs (AMD EPYC), summing to 7.3 min.", "r²SCAN single point with band energies, 2 runs (40 atoms, cell with vacuum): 43 s (9 k-points, bands at 20 k-points) and 69 s (12 k-points, bands at 21 k-points) on 16 vCPUs (AMD EPYC).", "r²SCAN single point with band energies (4 atoms, 108 k-points, bands at 1 k-point): 4 s on 4 vCPUs (AMD EPYC).", "HSE06 single point with band energies (4 atoms, 108 k-points, bands at 1 k-point): 8 s on 16 vCPUs (AMD EPYC).", "HSE06 single point, 2 runs (28 atoms, cell with vacuum): 2.2 min (4 k-points) and 4.5 min (8 k-points) on 16 vCPUs (AMD EPYC).", "Together these used 6.2 vCPU-hours.", "These runs were for 6 cuts of its faces together."]}}